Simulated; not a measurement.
{"material": "Pm-3m ZrRu(110) on Fm-3m GeTe(100)", "family": "metals on semiconductors and insulators", "design": {"substrate": "GeTe Fm-3m", "film": "ZrRu", "fit": 1}, "method": "One abrupt interface between two stoichiometric slabs in vacuum, at 0 K, with the film strained to the substrate. Indices are on the axes of each space group's standard setting. Each crystal was relaxed beforehand in r²SCAN+rVV10 in VASP. The learned potential PET-MAD ranked its faces and endings, and with D3 chose the arrangement, and but for magnetic metals and some other magnets set the film's thinning and inner displacements and each slab's far face, which DFT holds as they are. r²SCAN+rVV10 in our DFT code (PAW, 480 eV, dipole correction) relaxed up to 6 Å on each side of the interface, and the same atoms of each slab alone, for up to three pairs of endings. The values are those of the pair with the highest work of separation less the cost of its two cuts, which is the potential's less what the bare slabs gain in DFT. Band edges are those of the unstrained bulk crystals in HSE06, plus any spin–orbit shift from r²SCAN in VASP, lined up by the atoms' potentials in each slab's middle, and followed to the interface along any field there.", "check_against_measurements": {"summary": "The barriers were compared with published measurements on 249 pairs, whatever face was measured and with a pair's two barriers related by its measured gap, and were 0.45 eV off for electrons and 0.53 for holes (root mean square), with the largest misses on wide gaps. Their differences between two substrates under one metal beat predicting none, though for electrons only narrowly without the gaps of over 5 eV, but those between two metals on one substrate didn't: they were 0.44 eV off against 0.38, though 70% of those measured at 0.2 eV or more had the right sign. The works were compared with those of 62 pairs, mostly from liquid drops on ceramics or glass and then raised by 28% (the median by which the solid metals' calculated surface energies exceed their liquids' measured surface tensions), and were 0.76 J/m² too high on average, most of all on nitrides, SiC and diamond, and their differences were worse than predicting none (1.04 against 0.54 J/m²). The dipole is unchecked. Where two metals' barriers were calculated to differ by 0.65 eV or more, the measured difference was typically a third of that, so a ranking of metals is the calculation's, and may not hold in real contacts. The 25 electron barriers that were calculated at 0.6 eV or less, with 1.5 eV or more for holes, were 0.5 eV too low on average. About a fifth of the library was added after this comparison: most of its magnets, ordered alloys and semimetals, every crystal of over 24 atoms, and those with Pr, Nd or a noble gas. Eleven electron barriers with those metals, seven of them Cr's, were then 0.77 eV off, or 0.43 without Cr on BN, which was 2.2 eV too low. Three more were stopped unfinished.", "properties": {"electron barrier": {"bar": "missed, with an error in a change of substrate of 0.63 eV, against a bar of 0.40 and 1.31 for predicting no change", "least_change_taken_as_resolved": "0.65 eV"}, "hole barrier": {"bar": "missed, with an error in a change of substrate of 0.80 eV, against a bar of 0.40 and 1.71 for predicting no change", "least_change_taken_as_resolved": "0.8 eV"}}, "failed": {"a barrier's change between two metals on one substrate": "an error of 0.44 eV, against a bar of 0.40 and 0.38 for predicting no change", "work of separation": "an error in a change of 1.04 J/m², against a bar of 0.45 and 0.54 for predicting no change"}}, "known_limit": "Against measurements of liquid metals on crystals with a gap, this method's works of separation did worse than predicting no change. They are those of ideal, clean faces, and can be many times the measured ones, above all on diamond, SiC and nitrides. Our DFT code often warns that a k-mesh, which is shifted off Γ, lacks the crystal's symmetry. For 107 bulk crystals with that warning, the HSE06 gaps were within 0.1 eV of VASP's. Its effect on the slabs is untested.", "warnings": ["Spin–orbit coupling may close or invert GeTe's gap, which these edges don't allow for, so they may be out by a few tenths of an eV.", "Nothing tests how far the two crystals would react in time, or whether this interface could be grown. Other faces, endings or oxygen contents can give very different values."], "caution": "Some of these results are doubtful; see the notes after them.", "substrate": {"formula": "GeTe", "space_group": "Fm-3m", "lattice_lengths_A": [5.945, 5.945, 5.945], "face": "(100)", "cells_in_the_ending": 1, "outer_planes_before_relaxing": "GeTe, GeTe at 3.0 Å", "on_the_relaxed_bare_face": "each element's outermost atom lies at a depth of 0.0 Å for Te and 0.2 Å for Ge", "hse06_gap_eV": 0.28, "r2scan_rvv10_gap_without_spin_orbit_coupling_eV": 0.12, "spin_orbit_coupling_included": true, "bare_ionisation_energy_eV": 4.32, "bare_electron_affinity_eV": 4.04}, "film": {"formula": "ZrRu", "space_group": "Pm-3m", "lattice_lengths_A": [3.254, 3.254, 3.254], "face": "(110)", "cells_in_the_ending": 1, "outer_planes_before_relaxing": "ZrRu, ZrRu at 2.3 Å", "on_the_relaxed_bare_face": "each element's outermost atom lies at a depth of 0.0 Å for Zr and 0.2 Å for Ru", "note": "The lattice lengths are the unstrained crystal's, and the bare levels the strained film's.", "bare_work_function_eV": 4.36}, "fit": "6 cells of ZrRu(110) on 5 of GeTe(100), with [001] along [01-3], in 88.3 Å² and 140 atoms; the film is strained by +2.1% and −3.7% in the plane and −0.2% along its normal", "values": {"electron_barrier_eV": 0.37, "hole_barrier_eV": -0.09, "work_of_separation_J_per_m2": 2.54, "shortest_distance_across_A": 2.4, "interface_dipole_eV": -0.04}, "standard_errors": {"electron_barrier_eV": 0.2, "hole_barrier_eV": 0.2, "interface_dipole_eV": 0.2}, "definitions": {"electron_barrier_eV": "The substrate's conduction edge less the Fermi level.", "hole_barrier_eV": "The Fermi level less the substrate's valence edge.", "work_of_separation_J_per_m2": "The energy to part the interface into two relaxed slabs, with the film still strained.", "shortest_distance_across_A": "The shortest distance between an atom of the substrate and one of the film.", "interface_dipole_eV": "How far joining raises the film's levels against the substrate's, from where a common vacuum level puts them.", "standard_errors": "Rough allowances for tied endings, a field in a slab, charge in r²SCAN's bands or a semimetal's gap on the k-mesh. They aren't statistical, and leave out the method's own error."}, "search": ["the learned potential PET-MAD, with D3's dispersion, relaxed 32 placings, and has a work of separation of 2.73 J/m² for this one", "GeTe ends, before relaxing and in one cell of its face, in GeTe, GeTe at 3.0 Å", "ZrRu ends, before relaxing and in one cell of its face, in ZrRu, ZrRu at 2.3 Å"], "other_endings": [], "bonding": "shortest distance across 2.40 Å (Ru–Ge, the film's atom first); contacts within 1.17 times their covalent radii and 0.7 Å of both atoms' shortest: Ru–Ge 7.9 per nm² at 2.40–2.81 Å, Ru–Te 4.5 per nm² at 2.69–2.90 Å, Zr–Ge 9.1 per nm² at 2.77–3.15 Å, Zr–Te 9.1 per nm² at 2.98–3.24 Å", "structure": {"cell_A": [[4.204, 8.407, 0.0], [-8.407, 4.204, 0.0], [0.0, 0.0, 46.08]], "symbols": "Ge Te Ge Te Ge Te Ge Te Ge Te Ge Te Ge Te Ge Te Ge Te Ge Te Ge Te Ge Te Ge Te Ge Te Ge Te Ge Te Ge Te Ge Te Ge Te Ge Te Ge Te Ge Te Ge Te Ge Te Ge Te Ge Te Ge Te Ge Te Ge Te Ge Te Ge Te Ge Te Ge Te Ge Te Ge Te Ge Te Ge Te Ge Te Ge Te Ge Te Zr Ru Zr Ru Zr Ru Zr Ru Zr Ru Zr Ru Zr Ru Zr Ru Zr Ru Zr Ru Zr Ru Zr Ru Zr Ru Zr Ru Zr Ru Zr Ru Zr Ru Zr Ru Zr Ru Zr Ru Zr Ru Zr Ru Zr Ru Zr Ru Zr Ru Zr Ru Zr Ru Zr Ru Zr Ru Zr Ru", "substrate_atoms": 80, "positions_from_the_learned_potential_A": [[-2.1, 6.47, 6.77], [-4.2, 4.08, 6.6], [-4.21, 4.3, 9.43], [-2.1, 6.2, 9.55], [-2.1, 6.31, 12.57], [-4.2, 4.2, 12.57], [-4.2, 4.2, 15.55], [-2.1, 6.31, 15.55], [-2.1, 6.31, 18.52], [-4.2, 4.2, 18.52], [-4.2, 4.2, 21.49], [-2.1, 6.31, 21.49], [-2.09, 6.53, 24.37], [-4.21, 4.12, 24.47], [-3.72, 3.35, 28.43], [-2.16, 6.17, 28.13], [-2.1, 10.68, 6.77], [-4.2, 8.29, 6.6], [-4.21, 8.5, 9.43], [-2.1, 10.41, 9.55], [-2.1, 10.51, 12.57], [-4.2, 8.41, 12.57], [-4.2, 8.41, 15.55], [-2.1, 10.51, 15.55], [-2.1, 10.51, 18.52], [-4.2, 8.41, 18.52], [-4.2, 8.41, 21.49], [-2.1, 10.51, 21.49], [-2.11, 10.7, 24.31], [-4.21, 8.36, 24.43], [-4.46, 8.88, 27.84], [-2.4, 10.65, 27.32], [-6.3, 6.47, 6.77], [-4.2, 12.49, 6.6], [-0.0, 0.09, 9.43], [-6.3, 6.2, 9.55], [-6.31, 6.31, 12.57], [0.0, 0.0, 12.57], [0.0, 0.0, 15.55], [-6.31, 6.31, 15.55], [-6.31, 6.31, 18.52], [0.0, 0.0, 18.52], [0.0, 0.0, 21.49], [-6.31, 6.31, 21.49], [-6.28, 6.49, 24.31], [-4.2, 12.56, 24.37], [3.88, 8.14, 28.17], [-6.06, 6.16, 27.73], [2.1, 6.47, 6.77], [0.0, 4.08, 6.6], [-0.0, 4.3, 9.43], [2.1, 6.2, 9.55], [2.1, 6.31, 12.57], [0.0, 4.2, 12.57], [0.0, 4.2, 15.55], [2.1, 6.31, 15.55], [2.1, 6.31, 18.52], [0.0, 4.2, 18.52], [0.0, 4.2, 21.49], [2.1, 6.31, 21.49], [2.07, 6.53, 24.31], [0.02, 4.14, 24.41], [0.22, 3.47, 27.92], [1.79, 6.24, 27.72], [-2.1, 2.27, 6.77], [0.0, 8.29, 6.6], [-0.0, 8.5, 9.43], [-2.1, 2.0, 9.55], [-2.1, 2.1, 12.57], [0.0, 8.41, 12.57], [0.0, 8.41, 15.55], [-2.1, 2.1, 15.55], [-2.1, 2.1, 18.52], [0.0, 8.41, 18.52], [0.0, 8.41, 21.49], [-2.1, 2.1, 21.49], [-2.09, 2.33, 24.29], [0.0, 8.39, 24.44], [-0.57, 8.94, 28.41], [-1.82, 1.88, 27.2], [-4.28, 7.22, 39.48], [-2.87, 4.76, 39.24], [-2.18, 6.16, 37.17], [-4.98, 5.81, 37.15], [-4.28, 7.21, 34.84], [-2.88, 4.76, 34.84], [-2.19, 6.16, 32.54], [-4.99, 5.8, 32.46], [-4.29, 7.17, 30.04], [-2.88, 4.75, 30.33], [-0.07, 5.12, 39.48], [-7.08, 6.86, 39.24], [2.03, 4.06, 37.17], [-0.78, 3.71, 37.15], [-0.08, 5.11, 34.84], [1.32, 2.66, 34.84], [-6.38, 8.26, 32.46], [-0.77, 3.72, 32.48], [-0.08, 5.16, 30.06], [1.27, 2.65, 30.26], [-5.68, 4.42, 39.48], [-0.07, 10.36, 39.24], [-3.58, 3.36, 37.17], [-2.18, 11.41, 37.15], [-5.68, 4.41, 34.84], [-0.08, 10.36, 34.84], [-3.59, 3.37, 32.58], [-2.18, 11.41, 32.55], [-5.79, 4.38, 30.09], [-0.07, 10.35, 30.46], [-1.48, 2.32, 39.48], [-4.28, 12.47, 39.24], [0.63, 1.26, 37.17], [2.03, 9.31, 37.15], [-1.48, 2.31, 34.84], [4.13, 8.26, 34.84], [-7.77, 5.48, 32.58], [2.03, 9.32, 32.56], [-1.46, 2.3, 30.18], [4.12, 8.26, 30.51], [-2.88, 10.02, 39.48], [-1.47, 7.56, 39.24], [-0.78, 8.96, 37.17], [-3.58, 8.61, 37.15], [-2.88, 10.01, 34.84], [-1.48, 7.56, 34.84], [-0.78, 8.95, 32.6], [-3.59, 8.6, 32.49], [-2.88, 10.01, 30.2], [-1.48, 7.58, 30.34], [1.33, 7.92, 39.48], [-5.68, 9.66, 39.24], [3.43, 6.86, 37.17], [0.62, 6.51, 37.15], [1.32, 7.91, 34.84], [2.73, 5.46, 34.84], [-4.98, 11.04, 32.58], [0.63, 6.52, 32.47], [1.39, 7.93, 30.2], [-5.62, 9.66, 30.25]], "relaxed_positions_A": [[-2.1, 6.47, 6.77], [-4.2, 4.08, 6.6], [-4.21, 4.3, 9.43], [-2.1, 6.2, 9.55], [-2.1, 6.31, 12.57], [-4.2, 4.2, 12.57], [-4.2, 4.2, 15.55], [-2.1, 6.31, 15.55], [-2.1, 6.31, 18.52], [-4.2, 4.2, 18.52], [-4.2, 4.2, 21.49], [-2.1, 6.31, 21.49], [-2.08, 6.5, 24.32], [-4.21, 4.2, 24.48], [-3.76, 3.34, 28.47], [-2.17, 6.18, 28.21], [-2.1, 10.68, 6.77], [-4.2, 8.29, 6.6], [-4.21, 8.5, 9.43], [-2.1, 10.41, 9.55], [-2.1, 10.51, 12.57], [-4.2, 8.41, 12.57], [-4.2, 8.41, 15.55], [-2.1, 10.51, 15.55], [-2.1, 10.51, 18.52], [-4.2, 8.41, 18.52], [-4.2, 8.41, 21.49], [-2.1, 10.51, 21.49], [-2.1, 10.7, 24.33], [-4.22, 8.38, 24.44], [-4.5, 8.86, 27.87], [-2.44, 10.6, 27.33], [-6.3, 6.47, 6.77], [-4.2, 12.49, 6.6], [-0.0, 0.09, 9.43], [-6.3, 6.2, 9.55], [-6.31, 6.31, 12.57], [0.0, 0.0, 12.57], [0.0, 0.0, 15.55], [-6.31, 6.31, 15.55], [-6.31, 6.31, 18.52], [0.0, 0.0, 18.52], [0.0, 0.0, 21.49], [-6.31, 6.31, 21.49], [-6.28, 6.49, 24.31], [-4.21, 12.6, 24.36], [3.9, 8.19, 28.16], [-6.09, 6.09, 27.79], [2.1, 6.47, 6.77], [0.0, 4.08, 6.6], [-0.0, 4.3, 9.43], [2.1, 6.2, 9.55], [2.1, 6.31, 12.57], [0.0, 4.2, 12.57], [0.0, 4.2, 15.55], [2.1, 6.31, 15.55], [2.1, 6.31, 18.52], [0.0, 4.2, 18.52], [0.0, 4.2, 21.49], [2.1, 6.31, 21.49], [2.1, 6.52, 24.31], [0.01, 4.21, 24.43], [0.24, 3.5, 27.95], [1.78, 6.3, 27.77], [-2.1, 2.27, 6.77], [0.0, 8.29, 6.6], [-0.0, 8.5, 9.43], [-2.1, 2.0, 9.55], [-2.1, 2.1, 12.57], [0.0, 8.41, 12.57], [0.0, 8.41, 15.55], [-2.1, 2.1, 15.55], [-2.1, 2.1, 18.52], [0.0, 8.41, 18.52], [0.0, 8.41, 21.49], [-2.1, 2.1, 21.49], [-2.09, 2.34, 24.3], [-0.01, 8.4, 24.45], [-0.53, 8.95, 28.43], [-1.82, 1.91, 27.21], [-4.28, 7.21, 39.55], [-2.88, 4.75, 39.3], [-2.18, 6.16, 37.24], [-4.98, 5.8, 37.22], [-4.28, 7.21, 34.9], [-2.88, 4.75, 34.9], [-2.19, 6.16, 32.61], [-4.98, 5.8, 32.55], [-4.29, 7.18, 30.12], [-2.87, 4.72, 30.38], [-0.08, 5.11, 39.55], [-7.08, 6.86, 39.3], [2.02, 4.05, 37.24], [-0.78, 3.7, 37.22], [-0.08, 5.1, 34.9], [1.32, 2.65, 34.9], [-6.38, 8.25, 32.53], [-0.78, 3.72, 32.57], [-0.08, 5.14, 30.16], [1.22, 2.66, 30.35], [-5.68, 4.41, 39.55], [-0.08, 10.36, 39.3], [-3.58, 3.35, 37.24], [-2.18, 11.41, 37.22], [-5.68, 4.4, 34.9], [-0.08, 10.36, 34.9], [-3.58, 3.36, 32.65], [-2.18, 11.41, 32.62], [-5.78, 4.37, 30.2], [-0.05, 10.35, 30.5], [-1.48, 2.31, 39.55], [-4.28, 12.46, 39.3], [0.62, 1.25, 37.24], [2.02, 9.31, 37.22], [-1.48, 2.3, 34.9], [4.12, 8.26, 34.9], [-7.77, 5.47, 32.63], [2.03, 9.31, 32.63], [-1.47, 2.27, 30.24], [4.13, 8.24, 30.54], [-2.88, 10.02, 39.55], [-1.48, 7.56, 39.3], [-0.78, 8.96, 37.24], [-3.58, 8.61, 37.22], [-2.88, 10.01, 34.9], [-1.48, 7.56, 34.9], [-0.78, 8.96, 32.67], [-3.59, 8.59, 32.58], [-2.88, 10.01, 30.24], [-1.48, 7.59, 30.39], [1.32, 7.91, 39.55], [-5.68, 9.66, 39.3], [3.43, 6.86, 37.24], [0.62, 6.5, 37.22], [1.32, 7.91, 34.9], [2.72, 5.45, 34.9], [-4.98, 11.03, 32.64], [0.62, 6.51, 32.57], [1.38, 7.91, 30.29], [-5.6, 9.64, 30.34]], "largest_force_eV_per_A": 0.044}, "notes_on_the_results": {"warnings": ["The Fermi level has reached r²SCAN's own valence band, whose carriers hold it back, so the barriers are less sure. The edges are read just behind the relaxed atoms.", "A negative barrier's size isn't reliable, since the edges were corrected after the charge had settled, and the k-mesh misses the band's extremum. It means that there is little or no barrier, and that the other is about the gap.", "The joined cell has rearranged, moving an atom of Ge in GeTe by 1.4 Å, and another search could end elsewhere."]}, "run_times": ["structure search with the learned potential PET-MAD and D3 (140 atoms): 262 s on 16 vCPUs (AMD EPYC).", "r²SCAN+rVV10 potentials and edges of a bulk crystal in our DFT code (2 atoms): 3 s on 16 vCPUs (AMD EPYC).", "HSE06 band edges of a bulk crystal in our DFT code (2 atoms): 5 s on 16 vCPUs (AMD EPYC).", "r²SCAN+rVV10 relaxation of a slab in our DFT code, 3 runs (60 to 140 atoms): 87 to 465 s each on 16 vCPUs (AMD EPYC).", "r²SCAN+rVV10 single point of a slab in our DFT code (140 atoms): 310 s on 60 vCPUs (Intel Xeon).", "r²SCAN+rVV10 single point of a slab in our DFT code, 2 runs (60 to 80 atoms): 69 to 124 s each on 16 vCPUs (AMD EPYC)."]}